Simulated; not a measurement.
{"series": "Sn clusters on monolayer MoS₂", "what_changes": "the number of atoms", "about": "These values are gathered from the members' own records, and the series may have further members that aren't given here. A pair of members is compared in the methods that have both. The methods disagree on it if two put it in opposite orders, each by more than any stated margin, and it's otherwise too close to tell if one is within that margin. Signs are counted likewise. A percentage is null where the mean size is within the margin. Agreement between methods doesn't show that they're right.", "quantities": [{"quantity": "binding of the last atom, against a lone adatom, in eV", "methods_and_checks": ["Slab DFT in our DFT code, on the lowest flat and heaped clusters that a search with learned potentials and DFT found. Each semilocal method relaxed those, and any hybrid's or VASP's values are single points. A positive binding is a gain. One that breaks or much stretches a bond of the slab counts as reacted, and is used only where no other was found, or where most clusters react. A cluster is heaped if an atom sits on top of others, or stands over 1.2 Å above one and clearly further from the slab, so an upright one counts. Any other is called flat, and can be tilted, puckered or even three-dimensional. Either may be a saddle. This method missed our own marks against measurements. In r²SCAN+rVV10, dimers' binding on metals had a median error of 47% (0.09 eV; always guessing the measured median gives 34%), too strong in 6 of 14, with the right sign in 10 of 11 changes over 0.1 eV. Lone atoms' binding, nearly all on metals, had a median error of 26% (0.53 eV; always guessing the measured median gives 15%), too strong in 21 of 26, with the right sign in 48 of 62 changes over 0.1 eV. Whether the flat cluster of six is the lower gave the observed wetting in 50 of 59 pairs, and wrongly said 'wets' in 9 and 'does not wet' in 0, while guessing that metals alone are wetted gets 50. No nitride, silica or passivated face was among these. The search can miss a form's lowest cluster, and the slab, its mesh or a sheet's cell can be too small. A search of twice the effort from another seed, on 25 random pairs whose surface mostly stays intact, ended over 0.1 eV lower for 8 of 129 structures and as much higher for 1 (by at most 1.2 eV, or 11% of that one's binding against free atoms). It found 6 forms that the first hadn't, and missed 3. With a denser mesh (and a metal one layer thicker) or a wider sheet, the binding per atom of 12 clusters of four against free atoms moved by at most 0.09 eV (2%). Heaped less flat moved by at most 0.11 eV (10% of its mean size), but for one case whose new search missed the lowest heap, by 2.0 eV."], "members": [{"member": "2 atoms", "note": "Its own record lists doubts.", "r²SCAN+rVV10": 1.55, "PBEsol": 1.85, "rev-vdW-DF2": 1.67, "HSE06+D3(BJ)": 1.6}, {"member": "3 atoms", "note": "Its own record lists doubts.", "r²SCAN+rVV10": 1.82, "PBEsol": 1.97, "rev-vdW-DF2": 1.73}, {"member": "4 atoms", "note": "Its own record lists doubts.", "r²SCAN+rVV10": 1.96, "PBEsol": 2.04, "rev-vdW-DF2": 1.94}, {"member": "5 atoms", "note": "Its own record lists doubts.", "r²SCAN+rVV10": 2.0, "PBEsol": 2.24, "rev-vdW-DF2": 1.88}, {"member": "6 atoms", "note": "Its own record lists doubts.", "r²SCAN+rVV10": 2.3, "PBEsol": 2.52, "rev-vdW-DF2": 2.2}], "agreement": {"margin": 0.05, "all methods": {"on_each_member's_sign": {"agree": 5, "disagree": 0}, "on_each_pair's_order": {"agree": 9, "disagree": 1}}, "PBEsol against r²SCAN+rVV10": {"on_each_member's_sign": {"agree": 5, "disagree": 0}, "on_each_pair's_order": {"agree": 9, "disagree": 0, "too_close_to_tell": 1}, "mean_difference": 0.198, "mean_absolute_difference_as_percent_of_the_mean_size": 10.3, "mean_absolute_difference_in_changes_between_members_as_percent_of_their_mean_size": 31.5}, "rev-vdW-DF2 against r²SCAN+rVV10": {"on_each_member's_sign": {"agree": 5, "disagree": 0}, "on_each_pair's_order": {"agree": 9, "disagree": 0, "too_close_to_tell": 1}, "mean_difference": -0.042, "mean_absolute_difference_as_percent_of_the_mean_size": 4.7, "mean_absolute_difference_in_changes_between_members_as_percent_of_their_mean_size": 33.3}}}, {"quantity": "heaped less flat, for the whole cluster (positive if flat is lower), in eV", "methods_and_checks": ["Slab DFT in our DFT code, on the lowest flat and heaped clusters that a search with learned potentials and DFT found. Each semilocal method relaxed those, and any hybrid's or VASP's values are single points. A positive binding is a gain. One that breaks or much stretches a bond of the slab counts as reacted, and is used only where no other was found, or where most clusters react. A cluster is heaped if an atom sits on top of others, or stands over 1.2 Å above one and clearly further from the slab, so an upright one counts. Any other is called flat, and can be tilted, puckered or even three-dimensional. Either may be a saddle. This method missed our own marks against measurements. In r²SCAN+rVV10, dimers' binding on metals had a median error of 47% (0.09 eV; always guessing the measured median gives 34%), too strong in 6 of 14, with the right sign in 10 of 11 changes over 0.1 eV. Lone atoms' binding, nearly all on metals, had a median error of 26% (0.53 eV; always guessing the measured median gives 15%), too strong in 21 of 26, with the right sign in 48 of 62 changes over 0.1 eV. Whether the flat cluster of six is the lower gave the observed wetting in 50 of 59 pairs, and wrongly said 'wets' in 9 and 'does not wet' in 0, while guessing that metals alone are wetted gets 50. No nitride, silica or passivated face was among these. The search can miss a form's lowest cluster, and the slab, its mesh or a sheet's cell can be too small. A search of twice the effort from another seed, on 25 random pairs whose surface mostly stays intact, ended over 0.1 eV lower for 8 of 129 structures and as much higher for 1 (by at most 1.2 eV, or 11% of that one's binding against free atoms). It found 6 forms that the first hadn't, and missed 3. With a denser mesh (and a metal one layer thicker) or a wider sheet, the binding per atom of 12 clusters of four against free atoms moved by at most 0.09 eV (2%). Heaped less flat moved by at most 0.11 eV (10% of its mean size), but for one case whose new search missed the lowest heap, by 2.0 eV."], "members": [{"member": "3 atoms", "note": "Its own record lists doubts.", "r²SCAN+rVV10": 0.47, "PBEsol": 0.3, "rev-vdW-DF2": 0.33}, {"member": "5 atoms", "note": "Its own record lists doubts.", "r²SCAN+rVV10": -0.66, "PBEsol": -0.68, "rev-vdW-DF2": -0.55}, {"member": "6 atoms", "note": "Its own record lists doubts.", "r²SCAN+rVV10": -1.23, "PBEsol": -1.4, "rev-vdW-DF2": -1.14, "HSE06+D3(BJ)": -0.79}], "agreement": {"margin": 0.05, "all methods": {"on_each_member's_sign": {"agree": 3, "disagree": 0}, "on_each_pair's_order": {"agree": 3, "disagree": 0}}, "PBEsol against r²SCAN+rVV10": {"on_each_member's_sign": {"agree": 3, "disagree": 0}, "on_each_pair's_order": {"agree": 3, "disagree": 0}, "mean_difference": -0.12, "mean_absolute_difference_as_percent_of_the_mean_size": 15.3, "mean_absolute_difference_in_changes_between_members_as_percent_of_their_mean_size": 8.8}, "rev-vdW-DF2 against r²SCAN+rVV10": {"on_each_member's_sign": {"agree": 3, "disagree": 0}, "on_each_pair's_order": {"agree": 3, "disagree": 0}, "mean_difference": 0.02, "mean_absolute_difference_as_percent_of_the_mean_size": 14.4, "mean_absolute_difference_in_changes_between_members_as_percent_of_their_mean_size": 14.7}}}]}